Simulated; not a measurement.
{"material": "amorphous As₂₃Ge₁₄Te₅₁Se₁₂", "family": "chalcogenide glasses", "design": {"Ge": 14, "As": 23, "Sb": 0, "Si": 0, "Ga": 0, "chalcogens": {"Te": 81, "Se": 19}}, "nominal_atomic_percent": {"As": 23, "Ge": 14, "Te": 51.03, "Se": 11.97}, "method": "One small cell of this glass, which a learned potential quenched from the melt. r²SCAN-D3 in the DFT code relaxed the atoms without spin, in a cell whose volume the potential had set, and HSE06 was run on the result. A gap lies between a cell's highest filled and lowest empty levels at Γ. The gap without tail states leaves about four orbitals per hundred atoms out of each band. The formation energy is from the elements' crystals, with no correction. The quench is many orders of magnitude faster than any real melt's, and the glass has no hydrogen or pores, so a deposited film may be denser or lighter. This composition may crystallise or unmix when it is really melted. In tests r²SCAN-D3 lowered the potential's resting cells by 20 to 75 meV/atom, so the potential's structures are approximate.", "check_against_measurements": "None of these values has been checked against measurements.", "atoms_in_the_cell": {"As": 18, "Ge": 11, "Se": 9, "Te": 40}, "shows_crystalline_order": false, "formation_energy_ev_per_atom": 0.052, "r2scan_gap_ev": 0.525, "r2scan_gap_without_tail_states_ev": 1.054, "hse06_gap_ev": 0.824, "hse06_gap_without_tail_states_ev": 1.418, "relaxation": {"converged": true, "steps": 12, "energy_change_ev": -1.771, "largest_force_left_ev_per_angstrom": 0.054}, "structure_from_the_learned_potential": {"cubic_cell_side_angstrom": 13.749, "positions_angstrom": {"As": [[12.342, 13.217, 2.807], [2.271, 8.101, 9.716], [1.111, 7.107, 2.44], [8.826, 12.81, 5.295], [13.045, 6.191, 5.281], [8.308, 7.371, 0.259], [11.329, 3.006, 6.957], [10.131, 2.34, 13.689], [6.41, 4.966, 6.763], [8.601, 9.623, 12.907], [13.492, 2.838, 12.635], [0.861, 1.108, 7.505], [6.875, 12.922, 3.703], [13.523, 11.661, 1.256], [12.328, 2.677, 1.091], [12.049, 8.827, 10.62], [0.573, 10.412, 4.263], [3.144, 10.164, 0.834]], "Ge": [[7.638, 6.335, 3.475], [10.496, 13.654, 13.386], [5.328, 3.771, 10.316], [9.489, 6.789, 6.517], [6.129, 3.706, 13.545], [11.722, 9.529, 6.846], [5.777, 9.502, 10.332], [9.055, 1.525, 5.285], [6.761, 0.2, 11.695], [6.091, 5.216, 1.806], [5.61, 11.396, 6.88]], "Se": [[1.549, 2.258, 9.524], [7.949, 6.125, 8.208], [11.258, 2.161, 4.674], [5.895, 7.226, 0.433], [12.519, 11.936, 4.877], [8.998, 2.5, 7.442], [9.495, 5.338, 4.645], [5.098, 9.381, 8.035], [8.656, 8.26, 2.467]], "Te": [[11.387, 10.877, 9.136], [9.14, 12.918, 11.277], [0.773, 9.883, 11.086], [7.351, 2.663, 3.686], [2.402, 2.934, 1.728], [12.025, 5.233, 1.447], [2.234, 12.486, 1.748], [11.891, 6.782, 7.634], [4.292, 5.133, 8.338], [2.299, 0.208, 10.862], [1.888, 11.955, 8.953], [4.167, 7.836, 11.541], [6.549, 1.195, 0.363], [5.125, 11.761, 11.775], [1.243, 5.725, 10.076], [8.257, 8.699, 10.494], [5.815, 10.627, 4.377], [7.815, 12.531, 7.707], [9.172, 9.278, 5.929], [3.759, 3.772, 12.412], [1.234, 9.486, 6.7], [3.153, 8.72, 3.036], [13.535, 5.6, 12.681], [5.385, 1.003, 4.899], [0.874, 8.198, 0.055], [11.221, 9.364, 13.081], [1.103, 3.206, 5.894], [9.947, 12.478, 1.91], [5.784, 7.029, 5.216], [5.865, 1.37, 9.506], [3.607, 13.067, 6.836], [7.508, 4.581, 11.504], [11.206, 2.911, 11.39], [12.699, 8.34, 3.558], [1.721, 6.799, 6.052], [1.403, 1.363, 3.822], [3.817, 4.858, 3.124], [12.08, 0.75, 8.111], [13.025, 13.166, 12.872], [5.706, 11.03, 0.68]]}}, "structure_relaxed_by_dft": {"cubic_cell_side_angstrom": 13.749, "positions_angstrom": {"As": [[12.332, 13.137, 2.925], [2.236, 7.929, 9.698], [1.062, 6.909, 2.45], [8.654, 12.835, 5.242], [13.08, 6.206, 5.269], [8.272, 7.358, 0.177], [11.425, 2.972, 6.781], [10.094, 2.546, 0.142], [6.722, 4.944, 6.758], [8.663, 9.665, 12.958], [13.466, 3.206, 12.629], [0.917, 0.996, 7.557], [6.537, 13.163, 3.971], [13.303, 11.641, 1.21], [12.364, 2.942, 1.138], [12.092, 8.927, 10.356], [0.777, 10.37, 4.131], [2.967, 9.849, 0.762]], "Ge": [[7.738, 6.307, 3.356], [10.221, 0.047, 0.013], [5.428, 3.714, 10.263], [9.512, 6.944, 6.458], [6.149, 3.593, 13.476], [11.73, 9.637, 6.531], [5.672, 9.524, 10.49], [9.007, 1.545, 5.222], [6.691, 0.175, 11.731], [6.149, 5.285, 1.589], [5.656, 11.257, 6.986]], "Se": [[1.802, 2.305, 9.392], [8.092, 6.271, 8.247], [11.245, 2.055, 4.536], [5.863, 7.443, 0.546], [12.803, 11.959, 5.042], [9.096, 2.439, 7.428], [9.523, 5.33, 4.69], [5.154, 9.26, 8.15], [8.787, 8.23, 2.393]], "Te": [[11.479, 10.984, 8.887], [9.079, 12.92, 11.55], [0.781, 9.741, 11.083], [7.105, 2.715, 3.841], [2.292, 2.884, 1.773], [11.587, 5.447, 1.376], [2.098, 12.334, 1.285], [11.936, 6.868, 7.529], [4.486, 4.961, 8.146], [2.347, 0.38, 11.061], [2.211, 12.011, 9.293], [4.17, 7.616, 11.452], [6.421, 1.051, 0.469], [4.953, 11.81, 11.969], [1.064, 5.652, 10.058], [8.203, 9.055, 10.455], [5.657, 10.734, 4.425], [7.829, 12.452, 7.757], [9.109, 9.351, 5.739], [3.789, 3.927, 12.309], [1.476, 9.553, 6.554], [3.009, 8.578, 3.069], [12.947, 5.81, 12.538], [5.373, 1.267, 5.503], [1.013, 8.127, 0.106], [11.303, 9.417, 12.847], [0.954, 2.902, 5.74], [9.875, 12.263, 2.15], [5.862, 6.898, 5.137], [6.02, 1.297, 9.438], [3.547, 12.813, 6.885], [7.599, 4.511, 11.511], [11.192, 2.472, 11.492], [12.78, 8.324, 3.61], [1.769, 6.863, 6.023], [1.697, 0.993, 3.675], [3.991, 4.766, 3.09], [12.098, 0.868, 8.146], [12.749, 13.428, 13.065], [6.061, 11.257, 0.681]]}}, "run_times": ["a learned potential's quench at 0.5 K/ps in LAMMPS, 4 melts to a run, 4 runs (400 atoms): 4,357 to 7,853 s each on 4 vCPUs (AMD EPYC, Intel Xeon).", "a learned potential's quench of 6 small cells in LAMMPS (78 atoms): 169 s on 4 vCPUs (Intel Xeon).", "r²SCAN-D3 relaxation, 6 runs (78 to 80 atoms): 135 to 818 s each on 16 vCPUs (AMD EPYC, Intel Xeon).", "r²SCAN-D3 single point, 6 runs (78 to 80 atoms): 13 to 39 s each on 16 vCPUs (AMD EPYC, Intel Xeon).", "HSE06 single point, 6 runs (78 to 80 atoms): 33 to 87 s each on 16 vCPUs (AMD EPYC, Intel Xeon)."]}